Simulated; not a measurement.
{"formula": "Ra2PoO5", "space_group": "C2/c", "property": "orbital make-up of the electronic states", "method": {"name": "r²SCAN, with Löwdin's projections of the states", "program": "our DFT code", "known_error": "In our tests on 61 crystals, our DFT code and VASP agreed within 0.05 eV on a centre and 1 point on a share nine times in ten, but another choice of orbitals often changes a share by 10 to 60% of itself, and typically moves a centre by 0.1 eV, or by 0.3 for an early metal's d and 0.7 for a metal's p."}, "notes": ["Our DFT code projects the states on free atoms' orbitals, made orthogonal by Löwdin's method, and our own script averages over energy, so counts and shares are approximate.", "A shell's centre is the mean energy of the middle 80% of its filled states, over all its element's atoms, and its marks are the means around their 10% and 90% points. Its count includes its share of the bonds, so a formally empty shell has one too.", "What a shell has below the lowest energy that is counted, as in the 2s bands of N, O and F, is left out, so its count can be short.", "Energies are from the valence-band top, and states are counted down to −12 eV. A shell may have gaps between its marks, so its centre is a mean and needn't be a level. Weight in a distant band can pull a mark far out, and the centre too.", "The shares of the highest filled and the lowest empty state are means over any states that are degenerate with them. Those within 0.3 eV can differ, since a flatter band nearby can outweigh that state.", "The rest of the states lies in shells that aren't named, such as most elements' outer s, or in no orbital, as between the atoms. At the lowest empty state it is so large that the named shells are a poor description. Most metals' empty p shells aren't projected on, so their neighbours' counts and shares take in part of that weight.", "The empty d shell of Ra is projected on for the shares, and not for the counts.", "The d shell of Ra is wide enough to take in part of the neighbours' states, so its weight in the filled states can be too high.", "These states are calculated without spin–orbit coupling, which would split Po 6p.", "The remaining notes are on the crystal's structure and ground state.", "Nearly all the compounds of Po and Ra from which the hull is built are copies of like elements' compounds, so a missing competing phase is likelier than usual."], "caution": "The crystal's structure or ground state is in some doubt; see the notes after the results.", "values": {"filled_shells": {"Po 6p": {"electrons_per_atom": 1.3, "centre_eV": -4.01, "lower_mark_eV": -5.4, "upper_mark_eV": -3.0}, "O 2p": {"electrons_per_atom": 5.1, "centre_eV": -1.43, "lower_mark_eV": -4.6, "upper_mark_eV": -0.3}}, "shares_within_0.3_eV_of_the_valence_band_top_percent": {"O 2p": 94, "Ra 6d": 2, "the rest": 4}, "shares_within_0.3_eV_of_the_conduction_band_bottom_percent": {"O 2p": 60, "Ra 6d": 3, "the rest": 37}, "shares_of_the_highest_filled_state_percent": {"O 2p": 94, "Ra 6d": 1, "the rest": 5}, "shares_of_the_lowest_empty_state_percent": {"O 2p": 56, "Ra 6d": 3, "the rest": 41}}, "structure": {"cell": {"a": 13.576, "b": 6.354, "c": 8.034, "beta": 123.58}, "sites": [["Ra", "8f", 0.1627, 0.4953, 0.4823], ["Po", "4a", 0, 0, 0], ["O", "4e", 0, 0.8665, 0.25], ["O", "8f", 0.0551, 0.286, 0.127], ["O", "8f", 0.1701, 0.0974, 0.6273]], "relaxed_in": "r²SCAN", "starting_structure": "a guess, made by putting other elements into another crystal's structure, with its cell estimated from like compounds, by learned potentials and a fit to DFT's volumes"}, "ground_state": {"method": "r²SCAN", "program": "our DFT code", "energy_above_hull_meV_per_atom": 15, "magnetic_order": "none"}, "notes_on_the_results": {"notes": ["The remaining notes are on the crystal's structure and ground state.", "Spin–orbit coupling narrows the gap in r²SCAN little, if at all. In our tests on such compounds of Pb, Bi or Po, that gap was typically 20 to 30% narrower than HSE06's, which may itself be too wide."]}, "run_times": {"this_property": ["Our DFT code, r²SCAN single point with density of states, 2 runs (16 atoms, 5×5×5 k-mesh, 11×11×11 k-mesh for the density of states): 1.7 to 2.4 min each on 16 vCPUs (Intel Xeon).", "Of these, the runs added for the analysis of the shells (methods run: r²SCAN) used 27 vCPU-minutes.", "Of these, the runs added for the analysis of the band edges (methods run: r²SCAN) used 38 vCPU-minutes.", "A calculation may also rest on runs that weren't added for it."]}}